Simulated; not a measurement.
{"reaction": "AlF3 + BH3 → AlHF2 + BH2F", "what": "Exchange of ligands in the gas: F on Al changes places with H on the B of BH3.", "about": "One reaction of two uncharged molecules in the gas. The first is a precursor for atomic layer or chemical vapour deposition, a fragment of one or the product of its earlier exchanges, and the other a co-reactant, etchant, by-product or radical that it may meet. Such reactions run where doses overlap, and are only analogues of those on a surface. The reaction was listed by rule, so the same pair may react faster in another way, and its molecules may never have been made. Each is taken as a monomer, though some, such as BH3 and many of Al's, dimerise. Formulas show which atoms are joined, and no multiple bonds.", "method": {"program": "PySCF 2.15.1, in Gaussian basis sets with density fitting. Elements beyond Kr have scalar-relativistic core potentials, and lighter ones no relativity.", "search": "The learned potential OrbMol-v2 searched each molecule's shapes, conformers and spins. It sought the path from random guesses with the bonds half made, and by drawing the free molecules together, and followed each saddle down on both sides. Isomers of one complex are taken to interconvert freely.", "structures": "The lowest few forms of each molecule and the lowest path's saddles were relaxed in ωB97X-D3(BJ), in def2-TZVP with def2-SVP on C and H. So were that path's intermediates, and the reactants' complex and the deepest one where the potential binds them by over 34 kJ/mol, in one whole spin. That functional also gave the harmonic vibrations (by finite differences), the dipoles, the Mayer bond orders and the Hirshfeld charges, whose free atoms are spherical, spin-restricted Hartree–Fock ones.", "energies": "Single points on those structures in def2-TZVPD, with no counterpoise correction. ωB97M-V is the main method, and each molecule has the spin that is lowest in it. Open shells are unrestricted, and so is a singlet saddle, pair's complex or molecule with a partly filled d shell, where ωB97X-D3(BJ) finds that lower. Those states were tested for stability only in that functional, from which the others start. The d⁰ molecules of Cr, Ru and Os were tested too, unless a doubt says otherwise, but are taken as open shells only where all four functionals prefer that by 8 kJ/mol or more, since exact exchange favours it. Other singlet molecules are restricted and untested. r²SCAN has no exact exchange, and usually puts barriers too low. Spin–orbit coupling is left out, but for the levels of free O, OH and halogen atoms, which are from separate first-order PBE0 runs in our DFT code.", "CCSD(T)": "On restricted Hartree–Fock orbitals with a frozen core, in def2-TZVPP, plus MP2's change on going to def2-QZVPP. It isn't extrapolated to a complete basis. Transition metals' outer s and p shells, and the d shells of Ga to Br and In to I, are correlated in these valence bases with no counterpoise correction, which overbinds their saddles and complexes (by up to 26 kJ/mol, or 39%, in a few tests in MP2).", "thermal_terms": "Ideal gases at 1 bar, of rigid rotors with unscaled harmonic vibrations, each in one conformer. The entropy of modes under about 100 cm⁻¹ is damped by Grimme's formula. All the methods share these terms.", "rates": "Transition-state theory from the free reactants over each saddle, with Eckart's tunnelling. That is in series with their meeting, as hard spheres 5 Å across, and with the products' parting, by detailed balance with such a meeting (or for a single product, with its falling apart at kT/h). They're forward rates, in the limit of high pressure, with any complex in a steady state. An error of 10 kJ/mol changes one eightfold at 300 °C. The shared entropies' error can be tenfold too, and isn't in the spread."}, "known_errors": ["Against measurements on small molecules, ωB97M-V missed three of our five marks. Its reaction enthalpies are off by 7 kJ/mol on average (8%) in 27 cases with no transition metal, which passed, and by 20 (24%) in 14 with one, which missed. Its 16 rates of abstraction are off threefold on average, which passed. Its 12 other rates are off twentyfold, and their changes between like cases by 106%, which missed. The worst are its only two of transition metals: Ti(NMe2)4 with NH3 is ten million times too slow, for no known reason, and Fe(CO)4 with H2, which changes spin, 20,000 times too fast. Its 20 activation energies are off by 7 kJ/mol (42%), which missed. In that order CCSD(T), which lacks that Ti case, is off by 6%, 16%, elevenfold, eightfold and 21%. Four more cases have no calculated rate. Nearly all the rates are of silanes and germanes, and none is of Mo, W, Ru, Rh or Ir, nor of an exchange between centres, a silylation, an addition to an oxo or a transfer of O.", "In 47 random cases with a rate, most of them small, a separate search from other random starts gave one over ten times higher in 1 (2%), by 300,000 times, and over ten times lower in 2.", "DFT refines only the potential's lowest saddle for a stage, unless that fails. "], "molecules": {"AlF3": {"spin": "singlet", "reacting_bonds": ["Al–F 1.64 Å, order 1.15"], "charges_e": ["Al +0.86"], "dipole_D": 0.0, "symmetry_number": 6}, "BH3": {"spin": "singlet", "reacting_bonds": ["B–H 1.20 Å, order 0.98"], "charges_e": ["B +0.18"], "dipole_D": 0.0, "symmetry_number": 6}, "AlHF2": {"spin": "singlet", "reacting_bonds": ["Al–H 1.56 Å, order 0.97"], "charges_e": ["Al +0.72"], "dipole_D": 1.37, "symmetry_number": 2}, "BH2F": {"spin": "singlet", "reacting_bonds": ["B–F 1.32 Å, order 1.21"], "charges_e": ["B +0.26"], "dipole_D": 0.79, "symmetry_number": 2}}, "reaction_enthalpy_at_298_K_kJ_mol": {"ωB97M-V": 13.1, "PW6B95-D3(BJ)": 10.0, "PBE0-D3(BJ)": 10.7, "r²SCAN-D4": 17.1, "CCSD(T)": 22.1, "range": "12.1 kJ/mol, 83% of their mean size", "signs": "agree"}, "of_which_zero_point_kJ_mol": 1.0, "reaction_entropy_at_298_K_J_mol_K": 21.4, "ωB97M-V_reaction_free_energy_at_1_bar_kJ_mol": {"100 °C": 5.2, "200 °C": 3.2, "300 °C": 1.3, "400 °C": -0.6}, "paths": [{"whole_spin": "singlet", "tries": 64, "path": "The lowest found. A lower one may exist.", "stages": [{"no_barrier": "On the potential the free reactants can fall together into an intermediate with both the old and the new bonds with no barrier. ωB97X-D3(BJ) single points at 24 places on that approach, from +0 to -102 kJ/mol over those molecules in their lowest spins, show none over 4 kJ/mol, though one between two of them wouldn't show, and that functional and basis tend to bind more than ωB97M-V does."}, {"no_barrier": "On the potential the free products can fall together into an intermediate with both the old and the new bonds with no barrier. ωB97X-D3(BJ) single points at 24 places on that approach, from +0 to -116 kJ/mol over those molecules in their lowest spins, show none over 4 kJ/mol, though one between two of them wouldn't show, and that functional and basis tend to bind more than ωB97M-V does."}], "lowest_complexes_found": [{"what": "an intermediate with both the old and the new bonds", "enthalpy_over_the_free_reactants_at_298_K_kJ_mol": {"ωB97M-V": -84.4, "PW6B95-D3(BJ)": -93.7, "PBE0-D3(BJ)": -94.9, "r²SCAN-D4": -97.1, "range": "12.7 kJ/mol, 14% of their mean size", "signs": "agree"}, "entropy_at_298_K_J_mol_K": -135.4, "parting": ["Al–F 1.76 Å, order 0.71", "B–H 1.31 Å, order 0.55"], "forming": ["Al–H 1.73 Å, order 0.43", "B–F 1.60 Å, order 0.51"], "other_bonds_between_the_two": ["Al–B 2.29 Å, order 0.21"], "charge_on_the_first_reactants_atoms_e": 0.05}]}], "rates": {"no_saddle": "The methods enter only by the reaction's free energy, so their agreement says nothing of the rate's error.", "°C": [100, 200, 300, 400], "log10_rate_constant_cm3_per_molecule_and_s": {"ωB97M-V": [-10.1, -9.7, -9.5, -9.4], "PW6B95-D3(BJ)": [-9.8, -9.5, -9.4, -9.3], "PBE0-D3(BJ)": [-9.8, -9.6, -9.4, -9.3], "r²SCAN-D4": [-10.6, -10.1, -9.8, -9.6], "CCSD(T)": [-11.3, -10.6, -10.2, -9.9], "range": [1.5, 1.1, 0.8, 0.6]}, "ωB97M-V_log10_chance_per_collision": [-0.9, -0.6, -0.4, -0.3], "ωB97M-V_limited_at_300_°C_by": "the products' parting, so this is only a ceiling, and the need to line up can make the real rate far lower"}, "run_times": ["search over shapes, conformers and spins, with the learned potential OrbMol-v2, 4 runs (4 atoms): 12 to 16 s each on 4 vCPUs (AMD EPYC).", "ωB97X-D3(BJ) relaxations and vibrations, and single points in four functionals, in PySCF, 4 runs (4 atoms): 14 to 55 s each on 4 vCPUs (AMD EPYC).", "search for a reaction's path, with the learned potential OrbMol-v2 (8 atoms): 163 s on 16 vCPUs (AMD EPYC).", "ωB97X-D3(BJ) single points along a path, in PySCF, 2 runs (8 atoms): 55 to 80 s each on 8 vCPUs (AMD EPYC).", "ωB97X-D3(BJ) relaxation of a complex, its vibrations, and single points in four functionals, in PySCF (8 atoms): 122 s on 8 vCPUs (AMD EPYC).", "CCSD(T) in a triple-zeta basis, and MP2 in that and a quadruple-zeta one, in PySCF, 4 runs (4 atoms): 5 to 43 s each on 4 vCPUs (AMD EPYC)."]}